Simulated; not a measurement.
{"formula": "Sr2PtHfO6", "space_group": "P2_1/c", "property": "effective masses", "method": {"name": "r²SCAN without spin–orbit coupling or phonons, as the bare bands' conductivity masses, averaged over each edge's carriers at 300 K", "program": "The DFT code and BoltzTraP2 26.3.1", "known_error": "We have no test on the edges of a gap that may lie between d levels, whose masses depend strongly on the functional."}, "notes": ["A carrier's mass is the harmonic mean over directions.", "The distance to the next band is the least at one k-point, among the states within 0.1 eV of the edge.", "Spin–orbit coupling on its heavy atoms can change the masses markedly.", "Coordinates of k are in the reciprocal axes of the conventional cell.", "The remaining notes are on the crystal's structure and ground state.", "In our tests on compounds of Rh, Ir, Pd, Pt or Au with oxygen or a halogen, the gap in r²SCAN was typically 30 to 50% narrower than HSE06's, which may itself be too wide."], "structure": {"cell": {"a": 5.694, "b": 5.668, "c": 9.832, "beta": 125.3}, "sites": [["Sr", "4e", 0.2453, 0.0197, 0.749], ["Pt", "2a", 0, 0, 0], ["Hf", "2d", 0.5, 0, 0.5], ["O", "4e", 0.1914, 0.2265, 0.4705], ["O", "4e", 0.2428, 0.7209, 0.4697], ["O", "4e", 0.3043, 0.007, 0.2471]], "relaxed_in": "r²SCAN", "starting_structure": "a guess, made by putting other elements into another crystal's structure, and relaxing or resizing it with learned potentials"}, "values": {"electron_mass_mₑ": 0.58, "electron_masses_by_direction_mₑ": {"normal to the ab plane": 0.45, "along a": 0.67, "along b": 0.68}, "electron_density_of_states_mass_mₑ": 2.4, "effective_density_of_conduction_states_at_300_K_per_cm3": 9.3e+19, "conduction_bottom_at": "Γ", "distance_to_the_next_conduction_band_eV": 0.0, "hole_mass_mₑ": 3.0, "hole_masses_by_direction_mₑ": {"along b": 2.7, "at 3° from c": 3.1, "at 3° from the normal to the bc plane": 3.2}, "hole_density_of_states_mass_mₑ": 6.7, "effective_density_of_valence_states_at_300_K_per_cm3": 4.3e+20, "valence_top_at": "zone-boundary point k = (0.5, 0.5, −0.5)", "distance_to_the_next_valence_band_eV": 0.0}, "ground_state": {"method": "r²SCAN", "program": "dft", "energy_above_hull_meV_per_atom": 0, "magnetic_order": "none"}, "notes_on_the_results": {"notes": ["The valence band comes within 0.02 eV of its top at Γ too.", "Two bands meet at the valence top, to within 5 meV."]}, "run_times": {"this_property": ["r²SCAN single point with band energies, 6 runs (20 atoms, 36 k-points): from 11 s (bands at 63 k-points) to 37 s (bands at 320 k-points) on 16 vCPUs (AMD EPYC), summing to 2.2 min.", "BoltzTraP2, band interpolation and Boltzmann transport (20 atoms, 8 bands, 747 irreducible k-points): 33 s on 4 vCPUs (AMD EPYC).", "Together these used 38 vCPU-minutes."]}}